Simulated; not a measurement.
{"series": "The (111) films of Au (fcc), with H on the upper face", "what_changes": "the thickness", "about": "These values are gathered from the members' own records, and the series may have further members that aren't given here. A pair of members is compared in the methods that have both. The methods disagree on it if two put it in opposite orders, each by more than any stated margin, and it's otherwise too close to tell if one is within that margin. Signs are counted likewise. A percentage is null where the mean size is within the margin. Agreement between methods doesn't show that they're right.", "quantities": [{"quantity": "the ballistic conductance per area along [10-1], in 1/(fΩ m²)", "methods_and_checks": ["Plane-wave DFT in VASP, for perfect, free-standing cuts through the crystal, relaxed in r²SCAN, and scaled to each other method's lattice. The cover has one atom in every 2 repeats of the bare film, or 6.8 per nm². It's perfectly ordered, so it changes the bands but scatters nothing. Its atoms lie 2.9 Å apart, in rows that are 5.1 Å apart and run at 60° to [10-1] and 30° to [1-21]. PBEsol+SOC has spin–orbit coupling. Sizes are nominal. The ballistic conductance counts the open channels at 300 K, and isn't a resistivity. It hasn't been checked against measurements."], "members": [{"member": "0.71 nm, of Au6H", "note": "In r²SCAN the cover is unstable to its molecules at this coverage.", "r²SCAN": 0.675, "PBEsol": 0.72, "RPBE": 0.632, "PBEsol+SOC": 0.724}, {"member": "1.19 nm, of Au10H", "note": "In r²SCAN the cover is unstable to its molecules at this coverage.", "r²SCAN": 0.646, "PBEsol": 0.666, "RPBE": 0.622, "PBEsol+SOC": 0.675}], "agreement": {"margin": 0.03, "all methods": {"on_each_member's_sign": {"agree": 2, "disagree": 0}, "on_each_pair's_order": {"agree": 0, "disagree": 0, "too_close_to_tell": 1}}, "PBEsol against r²SCAN": {"on_each_member's_sign": {"agree": 2, "disagree": 0}, "on_each_pair's_order": {"agree": 0, "disagree": 0, "too_close_to_tell": 1}, "mean_difference": 0.0325, "mean_absolute_difference_as_percent_of_the_mean_size": 4.9, "mean_absolute_difference_in_changes_between_members_as_percent_of_their_mean_size": null}, "RPBE against r²SCAN": {"on_each_member's_sign": {"agree": 2, "disagree": 0}, "on_each_pair's_order": {"agree": 0, "disagree": 0, "too_close_to_tell": 1}, "mean_difference": -0.0335, "mean_absolute_difference_as_percent_of_the_mean_size": 5.1, "mean_absolute_difference_in_changes_between_members_as_percent_of_their_mean_size": null}, "PBEsol+SOC against r²SCAN": {"on_each_member's_sign": {"agree": 2, "disagree": 0}, "on_each_pair's_order": {"agree": 0, "disagree": 0, "too_close_to_tell": 1}, "mean_difference": 0.039, "mean_absolute_difference_as_percent_of_the_mean_size": 5.9, "mean_absolute_difference_in_changes_between_members_as_percent_of_their_mean_size": null}}}, {"quantity": "the ballistic conductance per area along [1-21], in 1/(fΩ m²)", "methods_and_checks": ["Plane-wave DFT in VASP, for perfect, free-standing cuts through the crystal, relaxed in r²SCAN, and scaled to each other method's lattice. The cover has one atom in every 2 repeats of the bare film, or 6.8 per nm². It's perfectly ordered, so it changes the bands but scatters nothing. Its atoms lie 2.9 Å apart, in rows that are 5.1 Å apart and run at 60° to [10-1] and 30° to [1-21]. PBEsol+SOC has spin–orbit coupling. Sizes are nominal. The ballistic conductance counts the open channels at 300 K, and isn't a resistivity. It hasn't been checked against measurements."], "members": [{"member": "0.71 nm, of Au6H", "note": "In r²SCAN the cover is unstable to its molecules at this coverage.", "r²SCAN": 0.706, "PBEsol": 0.75, "RPBE": 0.651, "PBEsol+SOC": 0.756}, {"member": "1.19 nm, of Au10H", "note": "In r²SCAN the cover is unstable to its molecules at this coverage.", "r²SCAN": 0.66, "PBEsol": 0.679, "RPBE": 0.637, "PBEsol+SOC": 0.681}], "agreement": {"margin": 0.03, "all methods": {"on_each_member's_sign": {"agree": 2, "disagree": 0}, "on_each_pair's_order": {"agree": 0, "disagree": 0, "too_close_to_tell": 1}}, "PBEsol against r²SCAN": {"on_each_member's_sign": {"agree": 2, "disagree": 0}, "on_each_pair's_order": {"agree": 1, "disagree": 0}, "mean_difference": 0.0315, "mean_absolute_difference_as_percent_of_the_mean_size": 4.6, "mean_absolute_difference_in_changes_between_members_as_percent_of_their_mean_size": 54.3}, "RPBE against r²SCAN": {"on_each_member's_sign": {"agree": 2, "disagree": 0}, "on_each_pair's_order": {"agree": 0, "disagree": 0, "too_close_to_tell": 1}, "mean_difference": -0.039, "mean_absolute_difference_as_percent_of_the_mean_size": 5.7, "mean_absolute_difference_in_changes_between_members_as_percent_of_their_mean_size": 69.6}, "PBEsol+SOC against r²SCAN": {"on_each_member's_sign": {"agree": 2, "disagree": 0}, "on_each_pair's_order": {"agree": 1, "disagree": 0}, "mean_difference": 0.0355, "mean_absolute_difference_as_percent_of_the_mean_size": 5.2, "mean_absolute_difference_in_changes_between_members_as_percent_of_their_mean_size": 63.0}}}, {"quantity": "the adsorption energy over half a molecule, in eV", "methods_and_checks": ["Plane-wave DFT in VASP, for perfect, free-standing cuts through the crystal, relaxed in r²SCAN, and scaled to each other method's lattice. The cover has one atom in every 2 repeats of the bare film, or 6.8 per nm². It's perfectly ordered, so it changes the bands but scatters nothing. Its atoms lie 2.9 Å apart, in rows that are 5.1 Å apart and run at 60° to [10-1] and 30° to [1-21]. PBEsol+SOC has spin–orbit coupling. Sizes are nominal. The ballistic conductance counts the open channels at 300 K, and isn't a resistivity. It hasn't been checked against measurements."], "members": [{"member": "0.71 nm, of Au6H", "note": "In r²SCAN the cover is unstable to its molecules at this coverage.", "r²SCAN": 0.14, "PBEsol": -0.03, "RPBE": 0.3}, {"member": "1.19 nm, of Au10H", "note": "In r²SCAN the cover is unstable to its molecules at this coverage.", "r²SCAN": 0.14, "PBEsol": -0.04, "RPBE": 0.3}], "agreement": {"margin": 0.03, "all methods": {"on_each_member's_sign": {"agree": 0, "disagree": 1, "too_close_to_tell": 1}, "on_each_pair's_order": {"agree": 0, "disagree": 0, "too_close_to_tell": 1}}, "PBEsol against r²SCAN": {"on_each_member's_sign": {"agree": 0, "disagree": 1, "too_close_to_tell": 1}, "on_each_pair's_order": {"agree": 0, "disagree": 0, "too_close_to_tell": 1}, "mean_difference": -0.175, "mean_absolute_difference_as_percent_of_the_mean_size": 125.0, "mean_absolute_difference_in_changes_between_members_as_percent_of_their_mean_size": null}, "RPBE against r²SCAN": {"on_each_member's_sign": {"agree": 2, "disagree": 0}, "on_each_pair's_order": {"agree": 0, "disagree": 0, "too_close_to_tell": 1}, "mean_difference": 0.16, "mean_absolute_difference_as_percent_of_the_mean_size": 114.3, "mean_absolute_difference_in_changes_between_members_as_percent_of_their_mean_size": null}}}]}